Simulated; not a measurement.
{"series": "Wet etching by HF₂⁻ with NH₄⁺, with 3 further water molecules: Ge(SiH₃)–SiH₃, with H or OH on the centre", "what_changes": "the number of OH groups on the centre", "about": "These values are gathered from the members' own records, and the series may have further members that aren't given here. A pair of members is compared in the methods that have both. The methods disagree on it if two put it in opposite orders, each by more than any stated margin, and it's otherwise too close to tell if one is within that margin. Signs are counted likewise. A percentage is null where the mean size is within the margin. Agreement between methods doesn't show that they're right.", "quantities": [{"quantity": "the free-energy barrier at 25 °C, in kJ/mol, as the largest rise from the separate reactants, their complex or an intermediate", "methods_and_checks": ["Each cluster is a free molecule, whose name gives the bond that breaks after a dash, or as atoms 1 and 2 of its SMILES, and one step's rate isn't a film's etch rate. The functionals' values are def2-TZVPD single points by PySCF 2.15.1, in SMD water unless another continuum is named, on B3LYP-D4's structures, which a learned potential proposed, and with B3LYP-D4's vibrations. Any CCSD(T) is Psi4 1.11's DLPNO, with MP2's correction to the basis limit and ωB97M-V's solvation. The separate reactants are the cluster alone, and the etchant with its waters, each at 1 mol/L but for water, which is pure. Every method's barrier is along the path whose top is the lowest found by ωB97M-V, though it may start from a minimum beside that path, and every method's highest free energy is on that same path, which needn't be the lowest by the other methods. These calculations missed their check against measurements. ωB97M-V's barriers are 13 kJ/mol (17%) off on average for molecules in water, and order 49 of 53 clearly different pairs rightly, but its differences are about as far off as the measured ones are large. Against films' etch rates it's 27 kJ/mol (30%) off for Si, Ge and their compounds, and 44 (54%) too low for metals' oxides. It orders only 24 of 35 clear pairs of films rightly, and wrongly makes nitride faster than silica in dilute HF, and Ge slower than Si in H₂O₂.", "The etchant's parts start together, and the cost of bringing them together from a dilute bath is left out."], "members": [{"member": "GeH₂(SiH₃)–SiH₃", "note": "Direct. Its zero leaves out the coming together of HF₂⁻ and NH₄⁺ from a dilute bath, whose free energy is +11 kJ/mol by ωB97M-V at 1 mol/L, from three waters round each.", "ωB97M-V": 165.0, "PBE0-D3(BJ)": 165.9, "r²SCAN-D4": 163.1, "LC-ωPBE-D3(BJ)": 175.3, "ωB97M-V in C-PCM": 171.2}, {"member": "GeH(SiH₃)(OH)–SiH₃", "note": "Direct. Its zero leaves out the coming together of HF₂⁻ and NH₄⁺ from a dilute bath, whose free energy is +11 kJ/mol by ωB97M-V at 1 mol/L, from three waters round each.", "ωB97M-V": 143.9, "PBE0-D3(BJ)": 141.9, "r²SCAN-D4": 133.4, "LC-ωPBE-D3(BJ)": 151.0, "ωB97M-V in C-PCM": 149.8}, {"member": "Ge(SiH₃)(OH)₂–SiH₃", "note": "Associative. Its zero leaves out the coming together of HF₂⁻ and NH₄⁺ from a dilute bath, whose free energy is +11 kJ/mol by ωB97M-V at 1 mol/L, from three waters round each.", "ωB97M-V": 135.1, "PBE0-D3(BJ)": 130.0, "r²SCAN-D4": 127.8, "LC-ωPBE-D3(BJ)": 148.1, "ωB97M-V in C-PCM": 133.1}], "agreement": {"margin": 4.0, "all methods": {"on_each_member's_sign": {"agree": 3, "disagree": 0}, "on_each_pair's_order": {"agree": 2, "disagree": 0, "too_close_to_tell": 1}}, "PBE0-D3(BJ) against ωB97M-V": {"on_each_member's_sign": {"agree": 3, "disagree": 0}, "on_each_pair's_order": {"agree": 3, "disagree": 0}, "mean_difference": -2.07, "mean_absolute_difference_as_percent_of_the_mean_size": 1.8, "mean_absolute_difference_in_changes_between_members_as_percent_of_their_mean_size": 20.1}, "r²SCAN-D4 against ωB97M-V": {"on_each_member's_sign": {"agree": 3, "disagree": 0}, "on_each_pair's_order": {"agree": 3, "disagree": 0}, "mean_difference": -6.57, "mean_absolute_difference_as_percent_of_the_mean_size": 4.4, "mean_absolute_difference_in_changes_between_members_as_percent_of_their_mean_size": 28.8}, "LC-ωPBE-D3(BJ) against ωB97M-V": {"on_each_member's_sign": {"agree": 3, "disagree": 0}, "on_each_pair's_order": {"agree": 2, "disagree": 0, "too_close_to_tell": 1}, "mean_difference": 10.1, "mean_absolute_difference_as_percent_of_the_mean_size": 6.8, "mean_absolute_difference_in_changes_between_members_as_percent_of_their_mean_size": 19.7}, "ωB97M-V in C-PCM against ωB97M-V": {"on_each_member's_sign": {"agree": 3, "disagree": 0}, "on_each_pair's_order": {"agree": 3, "disagree": 0}, "mean_difference": 3.37, "mean_absolute_difference_as_percent_of_the_mean_size": 3.2, "mean_absolute_difference_in_changes_between_members_as_percent_of_their_mean_size": 27.4}}}, {"quantity": "the path's highest free energy above the separate reactants at 25 °C, in kJ/mol", "methods_and_checks": ["Each cluster is a free molecule, whose name gives the bond that breaks after a dash, or as atoms 1 and 2 of its SMILES, and one step's rate isn't a film's etch rate. The functionals' values are def2-TZVPD single points by PySCF 2.15.1, in SMD water unless another continuum is named, on B3LYP-D4's structures, which a learned potential proposed, and with B3LYP-D4's vibrations. Any CCSD(T) is Psi4 1.11's DLPNO, with MP2's correction to the basis limit and ωB97M-V's solvation. The separate reactants are the cluster alone, and the etchant with its waters, each at 1 mol/L but for water, which is pure. Every method's barrier is along the path whose top is the lowest found by ωB97M-V, though it may start from a minimum beside that path, and every method's highest free energy is on that same path, which needn't be the lowest by the other methods. These calculations missed their check against measurements. ωB97M-V's barriers are 13 kJ/mol (17%) off on average for molecules in water, and order 49 of 53 clearly different pairs rightly, but its differences are about as far off as the measured ones are large. Against films' etch rates it's 27 kJ/mol (30%) off for Si, Ge and their compounds, and 44 (54%) too low for metals' oxides. It orders only 24 of 35 clear pairs of films rightly, and wrongly makes nitride faster than silica in dilute HF, and Ge slower than Si in H₂O₂.", "The etchant's parts start together, and the cost of bringing them together from a dilute bath is left out."], "members": [{"member": "GeH₂(SiH₃)–SiH₃", "ωB97M-V": 165.0, "PBE0-D3(BJ)": 165.9, "r²SCAN-D4": 163.1, "LC-ωPBE-D3(BJ)": 175.3, "ωB97M-V in C-PCM": 171.2}, {"member": "GeH(SiH₃)(OH)–SiH₃", "ωB97M-V": 143.9, "PBE0-D3(BJ)": 141.9, "r²SCAN-D4": 133.4, "LC-ωPBE-D3(BJ)": 151.0, "ωB97M-V in C-PCM": 149.8}, {"member": "Ge(SiH₃)(OH)₂–SiH₃", "ωB97M-V": 135.1, "PBE0-D3(BJ)": 130.0, "r²SCAN-D4": 127.8, "LC-ωPBE-D3(BJ)": 148.1, "ωB97M-V in C-PCM": 133.1}], "agreement": {"margin": 4.0, "all methods": {"on_each_member's_sign": {"agree": 3, "disagree": 0}, "on_each_pair's_order": {"agree": 2, "disagree": 0, "too_close_to_tell": 1}}, "PBE0-D3(BJ) against ωB97M-V": {"on_each_member's_sign": {"agree": 3, "disagree": 0}, "on_each_pair's_order": {"agree": 3, "disagree": 0}, "mean_difference": -2.07, "mean_absolute_difference_as_percent_of_the_mean_size": 1.8, "mean_absolute_difference_in_changes_between_members_as_percent_of_their_mean_size": 20.1}, "r²SCAN-D4 against ωB97M-V": {"on_each_member's_sign": {"agree": 3, "disagree": 0}, "on_each_pair's_order": {"agree": 3, "disagree": 0}, "mean_difference": -6.57, "mean_absolute_difference_as_percent_of_the_mean_size": 4.4, "mean_absolute_difference_in_changes_between_members_as_percent_of_their_mean_size": 28.8}, "LC-ωPBE-D3(BJ) against ωB97M-V": {"on_each_member's_sign": {"agree": 3, "disagree": 0}, "on_each_pair's_order": {"agree": 2, "disagree": 0, "too_close_to_tell": 1}, "mean_difference": 10.1, "mean_absolute_difference_as_percent_of_the_mean_size": 6.8, "mean_absolute_difference_in_changes_between_members_as_percent_of_their_mean_size": 19.7}, "ωB97M-V in C-PCM against ωB97M-V": {"on_each_member's_sign": {"agree": 3, "disagree": 0}, "on_each_pair's_order": {"agree": 3, "disagree": 0}, "mean_difference": 3.37, "mean_absolute_difference_as_percent_of_the_mean_size": 3.2, "mean_absolute_difference_in_changes_between_members_as_percent_of_their_mean_size": 27.4}}}]}